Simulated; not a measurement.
{"title": "Ordered monolayers of R–COOH (R = 1H,1H,2H,2H-perfluorodecyl) on bare RuO₂(110)", "method": "Plane-wave PAW DFT in VASP 6.6.1, at 0 K with no vibrations. rev-vdW-DF2 relaxed the structures, and r²SCAN+rVV10, optB88-vdW and BEEF-vdW are single points on those. The three vdW-DFs use VASP's recommended PAW datasets at 500 eV, and r²SCAN+rVV10 harder ones at 600 eV. The single points have real-space projectors, a dipole correction and on a metal a finer mesh of k-points than the relaxations. Smearing is Gaussian, of 0.15 eV on a metal and otherwise 0.03, and energies are extrapolated to none. At each density, rigid molecules with extended chains were packed from random starts, the learned potential PET-MAD-S with D3 relaxed and varied the best of those, and DFT relaxed the lowest few. The free molecule is the lowest of up to four conformers, with its chain extended. A second search on the potential began from the lowest arrangements of the heads and their protons that it had found with ethyl tails.", "known_errors": "This kind of calculation missed our marks against measured monolayers, each of which was compared at its measured density, or else at the one with the lowest energy per molecule. For 33 layers the change of work function was off by 0.5 to 0.6 eV (69 to 87%, by the functional), mostly too negative, which is about as poor as guessing one value. Only 8 of those were measured from a clean face, and there rev-vdW-DF2 was off by 0.4 eV (56%). The tilts of 22 were off by 23° (109%), mostly too large. The thicknesses of 13 were off by 18%, and the densities of 18 by 19%, both mostly too small. The energies are unchecked. A second, harder search of 55 random layers found a packing over 0.1 eV lower for 3 of them, by up to 0.3 eV (16%). It moved their changes of work function, which depend strongly on the packing, by about 0.14 eV (12%) on average, and by up to 1.6 eV. Finer k-points moved 16 layers' energies by at most 0.02 eV (0.3% on average). The layer is a perfect crystal with at most three molecules in its cell, on a flat face. So small a cell can space the heads unevenly, which overstates a layer's crowding. A real layer has disordered chains, domains and pinholes, and may rebuild the face, as thiolates do on Cu, Ag and Au by binding adatoms. The search started from the stated form of the head, with acidic protons free to move, so another form may be lower. No barrier to forming the layer, or to its falling apart, was calculated. The energies leave out the entropy that a gas loses on binding, and any solvent, so they don't by themselves say which density forms. ", "face": {"name": "bare RuO₂(110)", "made": "The slab was cut from the bulk crystal, with 3 trilayers. The lowest is held at the bulk's places. It keeps the lattice constants of r²SCAN+rVV10, and was relaxed again in each layer's own cell.", "caveat": "This slab's lowest state is magnetic in r²SCAN+rVV10, and more weakly so in RPBE, which wasn't checked against a measurement. The values here are with no spin."}, "molecule": {"formula": "C₁₁H₅F₁₇O₂", "smiles": "OC(=O)CCC(F)(F)C(F)(F)C(F)(F)C(F)(F)C(F)(F)C(F)(F)C(F)(F)C(F)(F)F", "R": "1H,1H,2H,2H-perfluorodecyl"}, "equation": "R–COOH → RCOO* + H*", "notation": "* marks what is on the face, and a negative energy is downhill from the clean face and the gas. The H* is on one of the face's anions. A tilt is from the face's normal, and the thickness runs from the clean face's highest atom to each molecule's highest, both other than H, and is averaged over the cell's molecules. The change of work function is that of the vacuum level over the face, against that under the slab.", "layers": [{"molecules_per_nm²": 3.4, "area_per_molecule_Å²": 29.4, "molecules_in_the_cell": 2, "k_points": "5×7", "energy_of_the_equation_per_molecule_eV": {"rev-vdW-DF2": -2.86, "r²SCAN+rVV10": -3.21, "optB88-vdW": -3.41, "BEEF-vdW": -2.59}, "energy_per_area_in_rev-vdW-DF2_eV_per_nm²": -9.7, "change_of_work_function_eV": {"rev-vdW-DF2": 0.79, "r²SCAN+rVV10": 0.91, "optB88-vdW": 0.83, "BEEF-vdW": 0.93}, "work_function_of_the_clean_slab_eV": {"rev-vdW-DF2": 5.67, "r²SCAN+rVV10": 5.61, "optB88-vdW": 5.75, "BEEF-vdW": 5.79}, "tilt_of_each_tail_degrees": [19, 27], "thickness_Å": 13.9, "gauche_bonds_within_the_cell's_tails": 1, "each_molecule's_bonds_to_the_face_Å": ["O–Ru 2.01", "O–Ru 2.08, O–Ru 2.10"], "packings_relaxed_with_the_potential": 476, "DFT's_other_packings_above_it_eV_per_molecule": [0.05, 0.06, 0.07], "doubts": ["Some of these results are doubtful; see the notes after them."], "notes_on_the_results": {"doubts": ["A run with spin in rev-vdW-DF2, on the relaxations' k-points, kept 0.9 μB a cell, which the values leave out."]}}, {"molecules_per_nm²": 2.55, "area_per_molecule_Å²": 39.2, "molecules_in_the_cell": 1, "k_points": "7×7", "energy_of_the_equation_per_molecule_eV": {"rev-vdW-DF2": -3.39, "r²SCAN+rVV10": -3.77, "optB88-vdW": -3.96, "BEEF-vdW": -3.14}, "energy_per_area_in_rev-vdW-DF2_eV_per_nm²": -8.7, "change_of_work_function_eV": {"rev-vdW-DF2": 0.22, "r²SCAN+rVV10": 0.31, "optB88-vdW": 0.25, "BEEF-vdW": 0.34}, "work_function_of_the_clean_slab_eV": {"rev-vdW-DF2": 5.7, "r²SCAN+rVV10": 5.61, "optB88-vdW": 5.75, "BEEF-vdW": 5.78}, "tilt_of_each_tail_degrees": [51], "thickness_Å": 11.0, "gauche_bonds_within_the_cell's_tails": 0, "each_molecule's_bonds_to_the_face_Å": ["O–Ru 2.08, O–Ru 2.11"], "packings_relaxed_with_the_potential": 222, "DFT's_other_packings_above_it_eV_per_molecule": [0.04, 0.14], "doubts": ["Some of these results are doubtful; see the notes after them."], "notes_on_the_results": {"doubts": ["A run with spin in rev-vdW-DF2, on the relaxations' k-points, kept 1.2 μB a cell, which the values leave out."]}}, {"molecules_per_nm²": 2.04, "area_per_molecule_Å²": 49.0, "molecules_in_the_cell": 2, "k_points": "3×7", "energy_of_the_equation_per_molecule_eV": {"rev-vdW-DF2": -3.34, "optB88-vdW": -3.84, "BEEF-vdW": -3.04}, "energy_per_area_in_rev-vdW-DF2_eV_per_nm²": -6.8, "change_of_work_function_eV": {"rev-vdW-DF2": -0.45, "optB88-vdW": -0.43, "BEEF-vdW": -0.34}, "work_function_of_the_clean_slab_eV": {"rev-vdW-DF2": 5.68, "r²SCAN+rVV10": 5.62, "optB88-vdW": 5.77, "BEEF-vdW": 5.79}, "tilt_of_each_tail_degrees": [66, 54], "thickness_Å": 9.7, "gauche_bonds_within_the_cell's_tails": 0, "each_molecule's_bonds_to_the_face_Å": ["O–Ru 2.06, O–Ru 2.14", "O–Ru 2.06, O–Ru 2.10"], "packings_relaxed_with_the_potential": 477, "DFT's_other_packings_above_it_eV_per_molecule": [0.03, 0.06], "doubts": ["Some of these results are doubtful; see the notes after them."], "notes_on_the_results": {"doubts": ["r²SCAN+rVV10 gave no energy, since one of its runs didn't converge or stopped.", "A run with spin in rev-vdW-DF2, on the relaxations' k-points, kept 2.3 μB a cell, which the values leave out."]}}], "between_the_densities": {"molecules_per_nm²_with_the_lowest_energy_per_molecule": {"rev-vdW-DF2": 2.55, "optB88-vdW": 2.55, "BEEF-vdW": 2.55}, "one_density_is_within_0.05_eV_of_the_lowest_in_every_method": true, "energy_of_each_added_molecule_eV": {"from 2.04 to 2.55 per nm²": {"rev-vdW-DF2": -3.6, "optB88-vdW": -4.4, "BEEF-vdW": -3.5}, "from 2.55 to 3.40 per nm²": {"rev-vdW-DF2": -1.3, "optB88-vdW": -1.8, "BEEF-vdW": -0.9}}, "note": "An added molecule's energy is a small difference between two layers, which magnifies their errors several times."}, "structure_of_one_layer": {"molecules_per_nm²": 3.4, "cell_Å": [[7.709, -5.227, 0.0], [3.544, 5.227, 0.0], [0.0, 0.0, 42.0]], "atoms_Å": ["O 2.57 -1.74 1.00 held", "Ru 4.34 0.87 2.23 held", "Ru 3.85 -2.61 2.23 held", "O 6.32 1.02 2.23 held", "O 4.94 -1.02 2.23 held", "O 2.57 -1.74 3.46 held", "O 4.34 0.87 4.14", "Ru 2.57 -1.75 5.40", "Ru 5.62 -0.01 5.37", "O 4.54 -1.61 5.40", "O 6.71 1.59 5.38", "O 4.33 0.88 6.60", "O 2.54 -1.76 7.35", "Ru 4.35 0.81 8.52", "Ru 3.82 -2.64 8.58", "O 6.31 1.00 8.49", "O 4.91 -1.08 8.46", "O 2.55 -1.80 9.70", "O 5.14 -3.48 1.00 held", "Ru 6.91 -0.87 2.23 held", "Ru 6.42 -4.36 2.23 held", "O 8.89 -0.73 2.23 held", "O 7.51 -2.76 2.23 held", "O 5.14 -3.48 3.46 held", "O 6.91 -0.88 4.14", "Ru 5.14 -3.50 5.40", "Ru 8.20 -1.75 5.37", "O 7.11 -3.35 5.39", "O 9.28 -0.15 5.38", "O 6.93 -0.89 6.60", "O 5.13 -3.52 7.32", "Ru 6.87 -0.88 8.52", "Ru 6.40 -4.36 8.59", "O 8.86 -0.75 8.63", "O 7.49 -2.76 8.59", "O 5.10 -3.49 9.94", "O 0.00 -0.00 1.00 held", "Ru 1.77 2.61 2.23 held", "Ru 1.28 -0.87 2.23 held", "O 3.75 2.76 2.23 held", "O 2.37 0.73 2.23 held", "O 0.00 -0.00 3.46 held", "O 9.48 -2.62 4.14", "Ru 7.70 -5.23 5.41", "Ru 3.05 1.74 5.37", "O 1.97 0.14 5.40", "O 4.14 3.34 5.39", "O 9.47 -2.62 6.64", "O 7.69 -5.25 7.35", "Ru 9.46 -2.64 8.58", "Ru 1.27 -0.91 8.61", "O 3.72 2.69 8.62", "O 2.37 0.71 8.58", "O 7.67 -5.26 9.84", "O -1.84 -2.81 10.59", "C -1.97 -2.02 11.61", "O -1.53 -0.84 11.69", "C -2.70 -2.68 12.76", "C -2.90 -1.79 13.99", "C -3.54 -2.62 15.08", "F -2.78 -3.74 15.34", "F -4.79 -3.08 14.67", "C -3.75 -1.89 16.43", "F -2.52 -1.63 16.97", "F -4.36 -0.69 16.18", "C -4.62 -2.68 17.47", "F -5.94 -2.49 17.15", "F -4.34 -4.01 17.39", "C -4.40 -2.24 18.96", "F -3.23 -2.78 19.40", "F -4.32 -0.88 19.01", "C -5.56 -2.72 19.91", "F -6.63 -1.89 19.74", "F -5.92 -3.99 19.57", "C -5.16 -2.71 21.43", "F -4.35 -3.79 21.67", "F -4.46 -1.57 21.70", "C -6.39 -2.78 22.39", "F -6.97 -1.55 22.46", "F -7.31 -3.67 21.90", "C -6.04 -3.23 23.85", "F -5.73 -4.55 23.88", "F -7.11 -3.03 24.64", "F -5.00 -2.52 24.32", "H -2.13 -3.58 13.02", "H -3.66 -3.04 12.36", "H -3.54 -0.93 13.77", "H -1.94 -1.40 14.36", "O 6.53 -0.72 10.59", "C 5.41 -0.32 11.09", "O 4.57 0.48 10.56", "C 5.05 -0.89 12.45", "C 3.53 -0.99 12.63", "C 3.19 -1.81 13.85", "F 3.67 -1.20 14.98", "F 3.79 -3.07 13.78", "C 1.67 -2.06 14.02", "F 1.02 -0.86 14.02", "F 1.25 -2.75 12.90", "C 1.13 -2.92 15.23", "F -0.21 -3.05 14.98", "F 1.70 -4.15 15.17", "C 1.31 -2.38 16.69", "F 2.63 -2.35 16.98", "F 0.80 -1.11 16.75", "C 0.62 -3.26 17.81", "F -0.64 -3.62 17.45", "F 1.37 -4.39 17.97", "C 0.54 -2.49 19.19", "F 1.71 -1.82 19.40", "F -0.48 -1.58 19.12", "C 0.29 -3.43 20.42", "F -0.72 -4.31 20.12", "F 1.43 -4.14 20.67", "C -0.09 -2.69 21.74", "F 0.82 -1.72 22.02", "F -0.11 -3.58 22.75", "F -1.32 -2.12 21.65", "H 5.50 -0.24 13.23", "H 5.53 -1.87 12.53", "H 3.07 -1.46 11.74", "H 3.08 0.01 12.74", "H 7.16 -5.68 10.65", "H 4.73 -4.13 10.58"]}, "run_times": ["rev-vdW-DF2 relaxation of a molecule in VASP, with the learned potential PET-MAD-S choosing the steps, 2 runs (35 atoms): 858 to 1,319 s each on 32 vCPUs (AMD EPYC).", "single points of a molecule in VASP, in rev-vdW-DF2, optB88-vdW, BEEF-vdW (35 atoms): 770 s on 32 vCPUs (Intel Xeon).", "single points of a molecule in VASP, in r²SCAN+rVV10 (35 atoms): 726 s on 32 vCPUs (AMD EPYC).", "search over packings with the learned potential PET-MAD-S and D3, 12 runs (76 to 160 atoms): 677 to 2,033 s each on 32 vCPUs (AMD EPYC, Intel Xeon).", "rev-vdW-DF2 relaxation in VASP, with the learned potential PET-MAD-S choosing the steps, 17 runs (54 to 160 atoms): 1,926 to 19,164 s each on 32 vCPUs (AMD EPYC, Intel Xeon).", "single points in VASP, in rev-vdW-DF2, optB88-vdW, BEEF-vdW, 12 runs (54 to 160 atoms): 4,050 to 23,197 s each on 32 vCPUs (AMD EPYC, Intel Xeon).", "single points in VASP, in r²SCAN+rVV10, 5 runs (36 to 124 atoms): 4,768 to 18,682 s each on 32 vCPUs (AMD EPYC, Intel Xeon).", "single points in VASP, in rev-vdW-DF2, with spin, 3 runs (71 to 160 atoms): 1,299 to 11,059 s each on 32 vCPUs (AMD EPYC, Intel Xeon).", "search over packings with the learned potential PET-MAD-S and D3, 6 runs (47 to 71 atoms): 166 to 971 s each on 16 vCPUs (AMD EPYC, Intel Xeon).", "rev-vdW-DF2 relaxation in VASP, with the learned potential PET-MAD-S choosing the steps, 3 runs (36 atoms): 1,876 to 2,635 s each on 16 vCPUs (AMD EPYC).", "single points in VASP, in rev-vdW-DF2, optB88-vdW, BEEF-vdW, 2 runs (36 atoms): 4,511 to 7,640 s each on 16 vCPUs (AMD EPYC).", "single points in VASP, with no result as it ran out of memory: 5,931 s on 32 vCPUs (AMD EPYC).", "single points in VASP, with no result as it stopped with an error, 2 runs: 25,454 to 28,023 s each on 60 vCPUs (Intel Xeon)."]}